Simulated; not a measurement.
{"series": "Cu in place of Nb at the dislocations of Nb", "what_changes": "the dislocation", "about": "These values are gathered from the members' own records, and the series may have further members that aren't given here. A pair of members is compared in the methods that have both. The methods disagree on it if two put it in opposite orders, each by more than any stated margin, and it's otherwise too close to tell if one is within that margin. Signs are counted likewise. A percentage is null where the mean size is within the margin. Agreement between methods doesn't show that they're right.", "quantities": [{"quantity": "the binding energy at the best place found, in eV (positive for attraction)", "methods_and_checks": ["Plane-wave PAW DFT, on periodic arrays of dislocations 1 to 4 nm apart. PBEsol relaxed the structures, or RPBE those of Fe, Co and Ni, and the other methods are single points. This kind of calculation narrowly missed its check against measurements. r²SCAN gave 9 of 13 bindings within a factor of 1.5 (median error 18%), while H in Al, N in Fe, O in Ta and Ag in Al were 36 to 70% too weak. Differences between like cases had 13 of 16 signs right, but a median error of 53%, where 50% was allowed. That covers only the hosts Al, Fe, Ni, Cu, Ag, Ta and W."], "members": [{"member": "1/2⟨111⟩ edge dislocation", "PBEsol": 0.58, "r²SCAN": 0.59, "RPBE": 0.52}, {"member": "1/2⟨111⟩ screw dislocation", "PBEsol": 0.09, "r²SCAN": 0.11, "RPBE": 0.11}, {"member": "1/2⟨111⟩ 71° mixed dislocation", "PBEsol": 0.55, "r²SCAN": 0.58, "RPBE": 0.52}], "agreement": {"margin": 0.03, "all methods": {"on_each_member's_sign": {"agree": 3, "disagree": 0}, "on_each_pair's_order": {"agree": 2, "disagree": 0, "too_close_to_tell": 1}}, "r²SCAN against PBEsol": {"on_each_member's_sign": {"agree": 3, "disagree": 0}, "on_each_pair's_order": {"agree": 2, "disagree": 0, "too_close_to_tell": 1}, "mean_difference": 0.02, "mean_absolute_difference_as_percent_of_the_mean_size": 4.9, "mean_absolute_difference_in_changes_between_members_as_percent_of_their_mean_size": 4.1}, "RPBE against PBEsol": {"on_each_member's_sign": {"agree": 3, "disagree": 0}, "on_each_pair's_order": {"agree": 2, "disagree": 0, "too_close_to_tell": 1}, "mean_difference": -0.0233, "mean_absolute_difference_as_percent_of_the_mean_size": 9.0, "mean_absolute_difference_in_changes_between_members_as_percent_of_their_mean_size": 16.3}}}]}